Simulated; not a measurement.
{"series": "Adsorption of the monoaminosilanes on fluorinated rutile TiO₂(110), with 5.2 terminal F and 5.2 bridging F per nm²", "what_changes": "the amino group", "about": "These values are gathered from the members' own records, and the series may have further members that aren't given here. A pair of members is compared in the methods that have both. The methods disagree on it if two put it in opposite orders, each by more than any stated margin, and it's otherwise too close to tell if one is within that margin. Signs are counted likewise. A percentage is null where the mean size is within the margin. Agreement between methods doesn't show that they're right.", "quantities": [{"quantity": "adsorption energy, in eV", "methods_and_checks": ["Plane-wave PAW DFT, with one adsorbate in a periodic slab's cell. A learned potential proposed the poses, r²SCAN+rVV10 relaxed the best, and the other functionals took its lowest structure, which they relaxed again on metals and left as it was elsewhere, so another form may be lower in them. Each value is for the lowest structure found in which the adsorbate stays whole, counted from the clean slab and the free adsorbate, and is negative for binding. A member that reacted in every start, or in effect in its lowest structure, is missing. Reactions weren't searched for and no barrier was calculated, so a member with no remark on a lower product may be only metastable too. Members can also differ in their cell, as each one's coverage shows, and unlike surfaces in their slab's thickness and in how fully they're ended."], "members": [{"member": "SiH3(NMe2)", "note": "0.9 per nm²; no bond to the surface; counted from a metastable form of the clean slab; the search also met a lower product of a reaction, at -3.39 eV in r²SCAN+rVV10; that product may have a partly filled band, so its energy may depend more than usual on the coverage; its class is unchecked against measurements; its own record has a doubt", "r²SCAN+rVV10": -0.72, "rev-vdW-DF2": -0.72, "RPBE-D3": -0.75, "HSE06-D3": -0.54}, {"member": "SiH3(NiPr2)", "note": "0.9 per nm²; no bond to the surface; counted from a metastable form of the clean slab; the search also met a lower product of a reaction, at -3.50 eV in r²SCAN+rVV10; that product may have a partly filled band, so its energy may depend more than usual on the coverage; its class is unchecked against measurements; its own record has a doubt", "r²SCAN+rVV10": -0.94, "rev-vdW-DF2": -0.89, "RPBE-D3": -0.95, "HSE06-D3": -0.71}, {"member": "SiH3(NSi2H6)", "note": "0.9 per nm²; no bond to the surface; counted from a metastable form of the clean slab; the search also met a lower product of a reaction, at -2.95 eV in r²SCAN+rVV10; that product may have a partly filled band, so its energy may depend more than usual on the coverage; its class is unchecked against measurements; its own record has a doubt", "r²SCAN+rVV10": -0.42, "rev-vdW-DF2": -0.37, "RPBE-D3": -0.43, "HSE06-D3": -0.59}], "agreement": {"margin": 0.05, "all methods": {"on_each_member's_sign": {"agree": 3, "disagree": 0}, "on_each_pair's_order": {"agree": 2, "disagree": 0, "too_close_to_tell": 1}}, "rev-vdW-DF2 against r²SCAN+rVV10": {"on_each_member's_sign": {"agree": 3, "disagree": 0}, "on_each_pair's_order": {"agree": 3, "disagree": 0}, "mean_difference": 0.0333, "mean_absolute_difference_as_percent_of_the_mean_size": 4.8, "mean_absolute_difference_in_changes_between_members_as_percent_of_their_mean_size": 9.6}, "RPBE-D3 against r²SCAN+rVV10": {"on_each_member's_sign": {"agree": 3, "disagree": 0}, "on_each_pair's_order": {"agree": 3, "disagree": 0}, "mean_difference": -0.0167, "mean_absolute_difference_as_percent_of_the_mean_size": 2.4, "mean_absolute_difference_in_changes_between_members_as_percent_of_their_mean_size": 3.8}, "HSE06-D3 against r²SCAN+rVV10": {"on_each_member's_sign": {"agree": 3, "disagree": 0}, "on_each_pair's_order": {"agree": 2, "disagree": 0, "too_close_to_tell": 1}, "mean_difference": 0.08, "mean_absolute_difference_as_percent_of_the_mean_size": 27.9, "mean_absolute_difference_in_changes_between_members_as_percent_of_their_mean_size": 76.9}}}]}